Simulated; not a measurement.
{"material": "I4/mmm K₂MgH₄(001) on Cmce Ba₅Sb₄(100)", "family": "junctions of semiconductors and insulators", "design": {"substrate": "Ba5Sb4", "film": "K2MgH4", "fit": 1}, "method": "One abrupt interface between two stoichiometric slabs in vacuum, at 0 K, with the film strained to the substrate. Indices are on the axes of each space group's standard setting. Each crystal was relaxed beforehand in r²SCAN+rVV10 in VASP. The learned potential PET-MAD ranked its faces and endings, and with D3 chose the arrangement, and but for magnetic metals and some other magnets set the film's thinning and inner displacements and each slab's far face, which DFT holds as they are. r²SCAN+rVV10 in our DFT code (PAW, 480 eV, dipole correction) relaxed up to 6 Å on each side of the interface, and the same atoms of each slab alone, for up to three pairs of endings. The values are those of the pair with the highest work of separation less the cost of its two cuts, which is the potential's less what the bare slabs gain in DFT. Band edges are those of the unstrained bulk crystals in HSE06, plus any spin–orbit shift from r²SCAN in VASP, lined up by the atoms' potentials in each slab's middle, and followed to the interface along any field there.", "check_against_measurements": {"summary": "The valence offsets were compared with published measurements on 103 pairs, whatever face was measured, and the conduction offsets on 40, many of them derived from measured gaps. They were 0.91 and 0.93 eV off (root mean square). Half of the valence offsets were within 0.38 eV, but 19 missed by over 1 eV, and the worst by 3.9 eV. Sorted afterwards, those with a face that is said to be made neutral by a partly filled plane, or with a warning of a field, did no better than predicting no change, and those with a gap of over 6 eV were about 1.2 eV off. The work and the dipole are unchecked. About a fifth of the library was added after this comparison: most of its magnets, ordered alloys and semimetals, every crystal of over 24 atoms, and those with Pr, Nd or a noble gas.", "properties": {"valence offset": {"bar": "missed, with a mean error in a change of 0.92 eV, against a bar of 0.35 and 1.76 for predicting no change", "least_change_taken_as_resolved": "0.95 eV"}, "conduction offset": {"bar": "missed, with a mean error in a change of 0.70 eV, against a bar of 0.35 and 1.42 for predicting no change", "least_change_taken_as_resolved": "0.95 eV"}}}, "known_limit": "Our DFT code often warns that a k-mesh, which is shifted off Γ, lacks the crystal's symmetry. For 107 bulk crystals with that warning, the HSE06 gaps were within 0.1 eV of VASP's. Its effect on the slabs is untested.", "warnings": ["Nothing tests how far the two crystals would react in time, or whether this interface could be grown. Other faces, endings or oxygen contents can give very different values."], "substrate": {"formula": "Ba5Sb4", "space_group": "Cmce", "lattice_lengths_A": [17.812, 9.064, 9.107], "face": "(100)", "cells_in_the_ending": 1, "outer_planes_before_relaxing": "Sb₂, Ba₄ at 0.9 Å", "on_the_relaxed_bare_face": "each element's outermost atom lies at a depth of 0.0 Å for Sb and 0.8 Å for Ba", "hse06_gap_eV": 0.71, "r2scan_rvv10_gap_without_spin_orbit_coupling_eV": 0.46, "spin_orbit_coupling_included": true, "bare_ionisation_energy_eV": 4.51, "bare_electron_affinity_eV": 3.79}, "film": {"formula": "K2MgH4", "space_group": "I4/mmm", "lattice_lengths_A": [3.986, 3.986, 13.451], "face": "(001)", "cells_in_the_ending": 1, "outer_planes_before_relaxing": "KH, MgH₂ at 2.0 Å", "on_the_relaxed_bare_face": "each element's outermost atom lies at a depth of 0.0 Å for H, 0.1 Å for K and 2.0 Å for Mg", "note": "The lattice lengths are the unstrained crystal's, and the bare levels the strained film's.", "hse06_gap_eV": 4.6, "r2scan_rvv10_gap_without_spin_orbit_coupling_eV": 4.06, "spin_orbit_coupling_included": false, "bare_ionisation_energy_eV": 4.09, "bare_electron_affinity_eV": -0.51}, "fit": "5 cells of K₂MgH₄(001) on 1 of Ba₅Sb₄(100), with [120] along [010], in 82.5 Å² and 159 atoms; the film is strained by +2.2% and +1.7% in the plane and −0.7% along its normal", "values": {"valence_offset_eV": -1.23, "conduction_offset_eV": 2.66, "work_of_separation_J_per_m2": 0.26, "shortest_distance_across_A": 3.26, "interface_dipole_eV": -1.65, "alignment": "straddling (type I), with the lower conduction edge in Ba₅Sb₄ and the higher valence edge in Ba₅Sb₄"}, "standard_errors": {}, "definitions": {"valence_offset_eV": "The film's valence edge less the substrate's.", "conduction_offset_eV": "The film's conduction edge less the substrate's.", "work_of_separation_J_per_m2": "The energy to part the interface into two relaxed slabs, with the film still strained.", "shortest_distance_across_A": "The shortest distance between an atom of the substrate and one of the film.", "interface_dipole_eV": "How far joining raises the film's levels against the substrate's, from where a common vacuum level puts them."}, "search": ["the learned potential PET-MAD, with D3's dispersion, relaxed 32 placings, and has a work of separation of 0.29 J/m² for this one", "Ba₅Sb₄ ends, before relaxing and in one cell of its face, in Sb₂, Ba₄ at 0.9 Å", "K₂MgH₄ ends, before relaxing and in one cell of its face, in KH, MgH₂ at 2.0 Å"], "other_endings": [], "bonding": "shortest distance across 3.26 Å (H–Sb, the film's atom first); contacts within 1.17 times their covalent radii and 0.7 Å of both atoms' shortest: K–Sb 2.4 per nm² at 3.29–3.91 Å, K–Ba 3.6 per nm² at 4.35–4.55 Å", "structure": {"cell_A": [[9.064, 0.0, 0.0], [0.0, 9.107, 0.0], [0.0, 0.0, 60.48]], "symbols": "Sb Sb Ba Ba Ba Ba Ba Ba Sb Sb Sb Sb Ba Ba Ba Ba Sb Sb Sb Sb Ba Ba Ba Ba Ba Ba Sb Sb Sb Sb Ba Ba Ba Ba Sb Sb Sb Sb Ba Ba Ba Ba Ba Ba Sb Sb Sb Sb Ba Ba Ba Ba Sb Sb H K Mg H H K H H K Mg H H K H H K Mg H H K H H K Mg H H K H H K Mg H H K H H K Mg H H K H H K Mg H H K H H K Mg H H K H H K Mg H H K H H K Mg H H K H H K Mg H H K H H K Mg H H K H H K Mg H H K H H K Mg H H K H H K Mg H H K H", "substrate_atoms": 54, "positions_from_the_learned_potential_A": [[4.53, 4.55, 7.74], [9.06, 9.11, 7.74], [2.86, 1.69, 8.63], [7.39, 2.87, 8.64], [6.2, 7.42, 8.64], [1.68, 6.25, 8.63], [4.53, 4.55, 11.23], [9.06, 9.11, 11.23], [5.55, 1.02, 11.14], [3.52, 8.08, 11.14], [8.05, 5.58, 11.14], [1.02, 3.53, 11.14], [6.07, 7.6, 13.78], [1.54, 6.06, 13.78], [2.99, 1.51, 13.78], [7.52, 3.04, 13.78], [4.53, 4.55, 14.71], [9.06, 0.0, 14.71], [0.0, 4.55, 16.54], [4.53, 0.0, 16.54], [7.52, 1.51, 17.48], [2.99, 3.04, 17.48], [1.54, 7.6, 17.48], [6.07, 6.06, 17.48], [0.0, 4.55, 20.08], [4.53, 0.0, 20.08], [1.02, 1.03, 20.08], [8.04, 8.08, 20.08], [3.51, 5.58, 20.08], [5.56, 3.52, 20.08], [1.54, 7.6, 22.68], [6.07, 6.06, 22.68], [7.52, 1.51, 22.68], [2.99, 3.04, 22.68], [9.06, 4.55, 23.62], [4.53, 0.0, 23.62], [4.53, 4.55, 25.45], [0.0, 0.0, 25.45], [2.99, 1.51, 26.39], [7.52, 3.04, 26.39], [6.07, 7.6, 26.39], [1.54, 6.06, 26.39], [4.54, 4.55, 28.89], [0.01, 0.02, 28.93], [5.56, 1.03, 29.05], [3.51, 8.11, 29.03], [8.06, 5.58, 29.03], [1.02, 3.51, 29.05], [6.18, 7.45, 31.48], [1.65, 6.19, 31.51], [2.92, 1.66, 31.61], [7.41, 2.91, 31.58], [4.54, 4.61, 32.27], [9.06, 9.09, 32.49], [5.34, 7.0, 52.74], [4.43, 4.27, 52.69], [5.34, 7.01, 50.78], [3.53, 6.1, 50.76], [6.25, 5.19, 50.76], [4.43, 4.27, 48.87], [5.34, 7.01, 48.79], [4.44, 4.28, 46.11], [5.34, 7.01, 46.05], [4.44, 4.28, 44.12], [6.25, 5.18, 44.12], [3.53, 6.1, 44.12], [5.34, 7.01, 42.19], [4.44, 4.28, 42.14], [5.3, 6.98, 39.47], [4.42, 4.26, 39.34], [5.33, 7.02, 37.47], [3.51, 6.09, 37.46], [6.25, 5.18, 37.48], [4.44, 4.28, 35.59], [3.52, 1.45, 35.42], [7.15, 3.36, 52.74], [6.25, 0.63, 52.69], [7.16, 3.36, 50.78], [5.34, 2.45, 50.76], [8.07, 1.55, 50.76], [6.24, 0.63, 48.87], [7.15, 3.36, 48.79], [6.25, 0.64, 46.11], [7.15, 3.37, 46.05], [6.25, 0.63, 44.12], [8.06, 1.54, 44.12], [5.34, 2.45, 44.12], [7.15, 3.37, 42.19], [6.25, 0.64, 42.14], [7.13, 3.37, 39.46], [6.23, 0.64, 39.38], [7.17, 3.36, 37.47], [5.35, 2.43, 37.46], [8.06, 1.55, 37.57], [6.38, 0.6, 35.58], [5.39, 7.1, 35.51], [1.71, 5.18, 52.74], [0.81, 2.45, 52.69], [1.72, 5.19, 50.78], [8.97, 4.28, 50.76], [2.63, 3.37, 50.76], [0.8, 2.45, 48.87], [1.72, 5.19, 48.79], [0.81, 2.46, 46.11], [1.72, 5.19, 46.05], [0.81, 2.45, 44.12], [2.62, 3.36, 44.12], [8.97, 4.27, 44.12], [1.72, 5.19, 42.19], [0.81, 2.46, 42.14], [1.73, 5.13, 39.45], [0.83, 2.45, 39.37], [1.69, 5.17, 37.45], [8.96, 4.25, 37.51], [2.61, 3.34, 37.44], [0.76, 2.29, 35.56], [8.95, 8.77, 35.76], [3.52, 1.54, 52.74], [2.62, 7.91, 52.69], [3.53, 1.54, 50.78], [1.72, 0.63, 50.76], [4.44, 8.83, 50.76], [2.62, 7.92, 48.87], [3.53, 1.54, 48.79], [2.62, 7.92, 46.11], [3.53, 1.54, 46.05], [2.62, 7.92, 44.12], [4.44, 8.83, 44.12], [1.71, 0.63, 44.12], [3.53, 1.54, 42.19], [2.62, 7.92, 42.14], [3.55, 1.56, 39.45], [2.64, 7.89, 39.37], [3.54, 1.51, 37.45], [1.74, 0.62, 37.55], [4.43, 8.83, 37.51], [2.53, 7.9, 35.52], [1.61, 5.21, 35.46], [8.96, 8.82, 52.74], [8.06, 6.09, 52.69], [8.97, 8.83, 50.78], [7.15, 7.92, 50.76], [0.81, 7.01, 50.76], [8.06, 6.09, 48.87], [8.97, 8.83, 48.79], [8.06, 6.1, 46.11], [8.97, 8.83, 46.05], [8.06, 6.1, 44.12], [0.81, 7.01, 44.12], [7.15, 7.92, 44.12], [8.97, 8.83, 42.19], [8.06, 6.1, 42.14], [8.98, 8.83, 39.53], [8.04, 6.06, 39.38], [8.97, 8.79, 37.59], [7.13, 7.9, 37.61], [0.81, 6.96, 37.59], [8.03, 6.16, 35.55], [7.22, 3.33, 35.47]], "relaxed_positions_A": [[4.53, 4.55, 7.74], [9.06, 9.11, 7.74], [2.86, 1.69, 8.63], [7.39, 2.87, 8.64], [6.2, 7.42, 8.64], [1.68, 6.25, 8.63], [4.53, 4.55, 11.23], [9.06, 9.11, 11.23], [5.55, 1.02, 11.14], [3.52, 8.08, 11.14], [8.05, 5.58, 11.14], [1.02, 3.53, 11.14], [6.07, 7.6, 13.78], [1.54, 6.06, 13.78], [2.99, 1.51, 13.78], [7.52, 3.04, 13.78], [4.53, 4.55, 14.71], [9.06, 0.0, 14.71], [0.0, 4.55, 16.54], [4.53, 0.0, 16.54], [7.52, 1.51, 17.48], [2.99, 3.04, 17.48], [1.54, 7.6, 17.48], [6.07, 6.06, 17.48], [0.0, 4.55, 20.08], [4.53, 0.0, 20.08], [1.02, 1.03, 20.08], [8.04, 8.08, 20.08], [3.51, 5.58, 20.08], [5.56, 3.52, 20.08], [1.54, 7.6, 22.68], [6.07, 6.06, 22.68], [7.52, 1.51, 22.68], [2.99, 3.04, 22.68], [9.06, 4.55, 23.62], [4.53, 0.0, 23.62], [4.53, 4.55, 25.45], [0.0, 0.0, 25.45], [2.99, 1.51, 26.39], [7.52, 3.04, 26.39], [6.07, 7.6, 26.39], [1.54, 6.06, 26.39], [4.52, 4.51, 28.91], [0.02, 0.01, 28.99], [5.55, 1.0, 29.07], [3.5, 8.08, 29.06], [8.05, 5.58, 29.03], [0.99, 3.51, 29.09], [6.13, 7.44, 31.59], [1.59, 6.11, 31.65], [2.98, 1.56, 31.87], [7.45, 2.93, 31.74], [4.52, 4.55, 32.22], [9.04, 9.06, 32.48], [5.34, 7.0, 52.71], [4.43, 4.27, 52.66], [5.34, 7.01, 50.75], [3.53, 6.1, 50.73], [6.25, 5.19, 50.73], [4.43, 4.27, 48.84], [5.34, 7.01, 48.76], [4.44, 4.28, 46.08], [5.34, 7.01, 46.02], [4.44, 4.27, 44.09], [6.25, 5.18, 44.09], [3.53, 6.1, 44.1], [5.34, 7.01, 42.17], [4.44, 4.28, 42.11], [5.29, 6.99, 39.39], [4.43, 4.28, 39.31], [5.33, 7.04, 37.4], [3.51, 6.1, 37.35], [6.25, 5.2, 37.36], [4.45, 4.31, 35.5], [3.51, 1.43, 35.13], [7.15, 3.36, 52.71], [6.25, 0.63, 52.66], [7.16, 3.36, 50.75], [5.34, 2.45, 50.73], [8.07, 1.55, 50.73], [6.24, 0.63, 48.84], [7.15, 3.36, 48.76], [6.25, 0.64, 46.08], [7.16, 3.36, 46.02], [6.25, 0.63, 44.09], [8.06, 1.54, 44.09], [5.34, 2.45, 44.1], [7.16, 3.37, 42.17], [6.25, 0.64, 42.11], [7.12, 3.4, 39.38], [6.23, 0.66, 39.36], [7.18, 3.38, 37.39], [5.35, 2.45, 37.32], [8.06, 1.58, 37.5], [6.42, 0.62, 35.51], [5.4, 7.16, 35.39], [1.71, 5.18, 52.71], [0.81, 2.45, 52.66], [1.72, 5.19, 50.75], [8.97, 4.28, 50.73], [2.63, 3.37, 50.73], [0.8, 2.45, 48.84], [1.72, 5.18, 48.76], [0.81, 2.46, 46.08], [1.72, 5.19, 46.02], [0.81, 2.45, 44.09], [2.62, 3.36, 44.09], [8.97, 4.27, 44.1], [1.72, 5.19, 42.17], [0.81, 2.46, 42.11], [1.75, 5.13, 39.38], [0.84, 2.47, 39.35], [1.69, 5.18, 37.38], [8.97, 4.27, 37.41], [2.63, 3.34, 37.31], [0.78, 2.3, 35.5], [8.96, 8.8, 35.73], [3.52, 1.54, 52.71], [2.62, 7.91, 52.66], [3.53, 1.54, 50.75], [1.72, 0.63, 50.73], [4.44, 8.83, 50.73], [2.62, 7.91, 48.84], [3.53, 1.54, 48.76], [2.63, 7.92, 46.08], [3.53, 1.54, 46.02], [2.62, 7.92, 44.09], [4.44, 8.83, 44.09], [1.71, 0.63, 44.1], [3.53, 1.54, 42.17], [2.62, 7.92, 42.11], [3.57, 1.58, 39.38], [2.64, 7.9, 39.36], [3.55, 1.53, 37.39], [1.77, 0.64, 37.47], [4.43, 8.86, 37.4], [2.5, 7.93, 35.49], [1.57, 5.24, 35.3], [8.96, 8.82, 52.71], [8.06, 6.09, 52.66], [8.97, 8.83, 50.75], [7.15, 7.92, 50.73], [0.81, 7.01, 50.73], [8.06, 6.09, 48.84], [8.97, 8.83, 48.76], [8.06, 6.1, 46.08], [8.97, 8.83, 46.02], [8.06, 6.1, 44.09], [0.81, 7.01, 44.09], [7.15, 7.92, 44.1], [8.97, 8.83, 42.17], [8.06, 6.1, 42.11], [8.99, 8.84, 39.48], [8.04, 6.07, 39.36], [8.97, 8.82, 37.55], [7.13, 7.92, 37.54], [0.81, 6.97, 37.51], [8.05, 6.23, 35.51], [7.28, 3.34, 35.3]], "largest_force_eV_per_A": 0.072}, "run_times": ["structure search with the learned potential PET-MAD and D3 (159 atoms): 269 s on 16 vCPUs (Intel Xeon).", "r²SCAN+rVV10 potentials and edges of a bulk crystal in our DFT code, 2 runs (7 to 18 atoms): 5 to 13 s each on 16 vCPUs (AMD EPYC).", "HSE06 band edges of a bulk crystal in our DFT code, 2 runs (7 to 18 atoms): 7 to 25 s each on 16 vCPUs (AMD EPYC).", "r²SCAN+rVV10 relaxation of a slab in our DFT code, 3 runs (54 to 159 atoms): 37 to 571 s each on 16 vCPUs (AMD EPYC, Intel Xeon).", "r²SCAN+rVV10 single point of a slab in our DFT code, 3 runs (54 to 159 atoms): 27 to 162 s each on 16 vCPUs (AMD EPYC)."]}